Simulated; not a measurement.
{"formula": "Ba2LaCu6", "space_group": "P6/mmm", "property": "Bader charges", "method": {"name": "r²SCAN, with Bader's analysis of the density", "program": "our DFT code", "known_error": "In our tests on over 100 crystals, our DFT code's and VASP's mean charges of an element differed by 0.01 e in the median, and by about 0.3 e at most, in perchlorates, where our DFT code's match a calculation with all the electrons."}, "notes": ["A Bader charge is not an oxidation state: in a salt it's usually smaller, and in an alloy it also counts how the atoms share the space.", "Our own script averages the atoms' charges, and gives any maximum of the density on a bond between two like atoms of a non-metal or metalloid to those atoms.", "Electrons between the atoms, as in an electride, count as an atom's unless the density has a maximum there."], "structure": {"cell": {"a": 7.565, "c": 4.194}, "sites": [["Ba", "2c", "1/3", "2/3", 0], ["La", "1a", 0, 0, 0], ["Cu", "6k", 0.3249, 0, 0.5]], "relaxed_in": "r²SCAN", "starting_structure": "a guess, made by putting other elements into a known structure and scaling its cell"}, "values": {"mean_charges_e": {"Ba": 1.15, "La": 1.46, "Cu": -0.63}, "mean_basin_volumes_Å3": {"Ba": 26.5, "La": 24.7, "Cu": 21.7}}, "ground_state": {"method": "r²SCAN", "program": "our DFT code", "energy_above_hull_meV_per_atom": 80, "magnetic_order": "none"}, "run_times": {"this_property": ["Our DFT code, r²SCAN single point with Bader charges (9 atoms, 588 k-points): 36 s on 4 vCPUs (AMD EPYC)."]}}